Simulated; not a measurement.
{"formula": "Cs3Pt2O4", "space_group": "Cmcm", "property": "magnetic ordering temperature, exchange couplings and magnons", "method": {"name": "r²SCAN fit to collinear orders' energies, with a classical Monte Carlo", "program": "The DFT code and UppASD 6.0.2", "known_error": "Our tests had too few crystals with such spins to give its error."}, "notes": ["These values belong to the calculated collinear order, which may well not be the real one, and another order would have others.", "The couplings are from the energies of collinear orders, with the relaxed crystal held. 14 runs were made, in cells of up to 36 atoms. The k-meshes have 24 to 48 points.", "The Curie–Weiss temperature is much rougher than an ordering temperature, and can have the wrong sign where couplings compete.", "A coupling's neighbours are the number of such pairs that an atom of its first site has, on average.", "With the same couplings, quantum spins S would have mean-field and Curie–Weiss temperatures (S + 1)/S times as large as these classical ones.", "An element's sites are numbered as they come in the structure.", "The values leave out spin–orbit coupling.", "The remaining notes are on the crystal's structure and ground state.", "The ground state's band edges weren't searched for again with spin–orbit coupling, so its gap with that may be too wide. The ground state's two gaps alone don't show whether spin–orbit coupling has inverted the bands.", "With spin–orbit coupling a gap in r²SCAN is usually too narrow, unless the bands are inverted, so it needn't be nearer the real one than the gap without.", "r²SCAN can choose the wrong magnetic order, or give one to a crystal that really has none."], "caution": "Some of these results are doubtful; see the notes after them.", "structure": {"cell": {"a": 6.433, "b": 10.45, "c": 11.791}, "sites": [["Cs", "4c", 0, 0.2838, 0.25], ["Cs", "8f", 0, 0.3492, 0.5765], ["Pt", "4a", 0, 0, 0], ["Pt", "4c", 0, 0.9313, 0.25], ["O", "16h", 0.1958, 0.0718, 0.616]], "relaxed_in": "r²SCAN", "starting_structure": "a guess, made by putting other elements into another crystal's structure, and relaxing or resizing it with learned potentials"}, "values": {"neel_temperature_K": null, "mean_field_temperature_K": null, "curie_weiss_temperature_K": -33, "model_keeps_the_order": null, "magnon_bandwidth_meV": null, "mean_spins_with_what_they_induce_μB": {"Pt1": 1.0}, "chief_couplings": [{"pair": "Pt1–Pt1", "distance_Å": 5.9, "neighbours": 2, "spins": "opposed", "J_meV": -4.6}, {"pair": "Pt1–Pt1", "distance_Å": 8.51, "neighbours": 8, "spins": "half opposed", "J_meV": 0.09}]}, "ground_state": {"method": "r²SCAN", "program": "dft", "energy_above_hull_meV_per_atom": 0, "magnetic_order": "antiferromagnetic"}, "notes_on_the_results": {"notes": ["No d or f shell in it has a moment of over 0.25 μB, so the model takes the atoms with the largest moments for its spins. Such moments needn't act as rigid spins, so its temperatures may be far off.", "They are fitted to E = −Σ J e·e over pairs of unit vectors, so a positive J favours parallel spins. There are 5 couplings, out to 8.7 Å, which take in those of longer bonds. Of the couplings, 3 are too small to tell from none, and taken as none. The fit misses the energies by 0.19 meV per spin, where those energies span 9.9 meV per spin. So large a misfit could hide weak couplings that matter, so the results are rough.", "All of one atom's couplings add up to: Pt1 +9.19 meV. In such a sum each counts as positive where it favours this order. In the model, parallel spins lie 8.8 meV per spin above this order, with the structure held.", "Cooled in UppASD, the model ends in another collinear order, 0.36 meV per spin below this order. That gain is 7.2% of the cooled state's energy. In that state the Pt1–Pt1 pairs at 8.51 Å that are opposed in this order have a mean cosine of +1.00. The gain is under twice what the fit misses its own energies by, so it doesn't show which state is really lower.", "In a classical Monte Carlo (UppASD) the cooled state orders at 13 K, against 38 K in mean field. Since that state isn't the collinear order that was calculated, neither of its temperatures is given as a value.", "The remaining notes are on the crystal's structure and ground state.", "In r²SCAN, a gap as narrow as this crystal's is often half the real one, or less."]}, "run_times": {"this_property": ["r²SCAN single point, 13 runs (spin-polarised): from 19 s (18 atoms, 48 k-points) to 78 s (36 atoms, 24 k-points) on 16 vCPUs (Intel Xeon), summing to 8.4 min.", "r²SCAN single point (18 atoms, 48 k-points, spin-polarised): 65 s on 4 vCPUs (Intel Xeon).", "UppASD, classical Heisenberg Monte Carlo temperature scan with the model's ground state (4 spins and 20 couplings per cell, supercells of some thousands of spins): 31 s on 16 vCPUs (AMD EPYC).", "Together these used 2.5 vCPU-hours."]}}